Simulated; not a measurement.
{"property": "ideal shear strength", "host": "WC", "host_structure": "WC-type", "load": "shear on (1 1 -2 0) along [0 0 0 1]", "series": ["Ideal strengths of WC-type WC", "The ideal strength of WC-type crystals in shear on (1 1 -2 0) along [0 0 0 1]"], "definition": "The crystal's (1 1 -2 0) planes, whose normal is z, are sheared evenly towards [0 0 0 1], which is x, with its atoms and the other five stresses relaxed. The ideal strength is the first peak of the true stress against the engineering strain, along a path that keeps the cell's periodicity and the symmetry that the load leaves. It is an upper bound for a crystal with no defects, and real ones usually fail far below it.", "method": "r²SCAN, PBEsol and RPBE each relaxed the crystal and followed its own path, in VASP 6.6.1 (a patched build), in a cell of 2 atoms with 9,261 k-points and Methfessel–Paxton smearing of 0.2 eV. All values are from plane waves to 600 eV and the PAW datasets W_sv_GW and C_GW_new. Stresses were corrected for the basis's Pulay stress. An optimiser of ours relaxed whatever the load's symmetry leaves free, until what was left should change the stress by about 1% or 0.02 GPa, though a point, even the peak, can be some 6% high where the crystal is about to give way. The highest point was then nudged, within that symmetry, and relaxed again more tightly. A fall of under 2% or 0.12 GPa isn't counted as a peak. The peak is the highest calculated point, so its strain can be off by half a step, and its stress can be about 2% low. The runs had no spin, and at the highest stress a start from parallel moments found no lower state. r²SCAN's path was tested near its highest stress, and further back if it was unstable there. The test took the phonons by finite displacements (Phonopy), at the 16 wavevectors of a supercell of 32 atoms with 216 k-points, and long waves in every direction from the elastic constants under that stress. It misses instabilities at other wavevectors, and any that has healed by that strain. Wavevectors are in the conventional cell's reciprocal vectors. There is no spin–orbit coupling, zero-point motion or temperature.", "known_errors": "On the cases calculated so far, the main method missed its check against published measurements, most of them taken from abstracts or at second hand: a crystal's lowest limit in shear differed from the stress at an indenter's first pop-in by 38% (1.9 GPa) at the median of 22 crystals, and was the higher in 12, and the order was right in 83% of the pairs whose measurements differ by over 30%. In a sample of cases, a finer k-mesh with less smearing moved most peaks by under 1%, but several metals' by up to 7%. Where a curve pauses, the mesh can also decide whether that pause counts as the first peak, and so change the value severalfold. Single points in a second code, our DFT code, on the same structures gave most peak stresses within 2%, and all over 1 GPa within 6%. A metal's first slope is less certain than its peak. ", "peak_stress_GPa": {"r2SCAN": 42.4, "PBEsol": 42.6, "RPBE": 38.2}, "agreement": "The methods span 4.4 GPa, or 11% of their mean size.", "strain_at_the_peak_percent": {"r2SCAN": 21.0, "PBEsol": 21.0, "RPBE": 21.0}, "how_the_path_ends": {"r2SCAN, PBEsol and RPBE": "The stress passes through a smooth peak."}, "earlier_instability": "In r²SCAN no tested phonon or long wave is clearly unstable at a strain of 17.5%, where the stress is 96% of its highest.", "peak_stress_over_modulus_under_this_load_r2SCAN": 0.133, "unstrained_crystal": {"space_group": "P-6m2 (187)", "conventional_cell_to_which_the_indices_refer": {"r2SCAN": {"a_ang": 2.912, "c_ang": 2.836, "gamma": 120.0}, "PBEsol": {"a_ang": 2.899, "c_ang": 2.828, "gamma": 120.0}, "RPBE": {"a_ang": 2.933, "c_ang": 2.857, "gamma": 120.0}}, "modulus_under_this_load_from_the_elastic_constants_r2SCAN_GPa": 318, "the_same_from_a_parabola_through_the_path's_first_three_points_r2SCAN_GPa": 319, "structure_r2SCAN": {"cell_ang": [[0.0, 2.522, 1.456], [0.0, -2.522, 1.456], [2.836, 0.0, 0.0]], "atoms_ang": ["W 0.000 0.000 0.000", "C 1.418 -0.841 1.456"]}}, "path_r2SCAN": {"columns": ["strain_percent", "stress_GPa", "energy_meV_per_atom", "volume_change_percent", "strain_along_z_percent", "the_W–C_bond_that_stretches_most_ang"], "rows": ["0.0 | 0.0 | 0.0 | 0.0 | 0.0 | 2.199", "1.4 | 4.44 | 2.0 | 0.0 | 0.0 | 2.213", "3.5 | 11.0 | 12.6 | 0.1 | 0.1 | 2.234", "7.0 | 21.3 | 49.4 | 0.4 | 0.4 | 2.273", "10.5 | 30.2 | 108.3 | 1.0 | 0.8 | 2.315", "14.0 | 37.1 | 185.3 | 1.7 | 1.4 | 2.361", "17.5 | 40.8 | 274.6 | 2.6 | 2.1 | 2.409", "21.0 | 42.4 | 370.1 | 3.6 | 2.9 | 2.458", "24.5 | 41.6 | 466.3 | 4.8 | 3.8 | 2.509", "28.0 | 38.9 | 558.1 | 6.0 | 4.7 | 2.561"]}, "tests_of_stability_r2SCAN": {"columns": ["strain_percent", "lowest_phonon", "stiffness_of_the_softest_long_wave_GPa"], "rows": ["17.5 | 1.97 THz at q = (0.5, -0.5, 0) | 20.9"]}, "path_PBEsol_strain_percent_and_stress_GPa": "0.0 0.0; 1.4 4.49; 3.5 11.1; 7.0 21.5; 10.5 30.6; 14.0 37.3; 17.5 41.1; 21.0 42.6; 24.5 42.0; 28.0 39.2", "path_RPBE_strain_percent_and_stress_GPa": "0.0 0.0; 1.4 4.08; 3.5 10.1; 7.0 19.5; 10.5 27.7; 14.0 33.8; 17.5 37.1; 21.0 38.2; 24.5 37.4", "at_the_highest_stress_r2SCAN": {"space_group": "C2 (5)", "stresses_xx_yy_zz_yz_xz_xy_GPa_tension_positive": [-0.04, 0.01, 0.03, 0.0, 42.4, 0.0], "bonds_in_the_cell_with_their_lengths_unstrained_and_here_ang": ["2 W–C: 2.20 to 2.46", "2 W–C: 2.20 to 2.16", "2 W–C: 2.20 to 2.07"], "structure": {"cell_ang": [[0.306, 2.531, 1.498], [0.306, -2.531, 1.498], [2.844, 0.0, 0.0]], "atoms_ang": ["W 0.000 0.028 0.000", "C 1.728 -0.872 1.498"]}}, "run_times": ["r²SCAN relaxation of the crystal, in VASP (2 atoms): 256 s on 16 vCPUs (AMD EPYC).", "r²SCAN relaxations along the path, in VASP (2 atoms): 1,334 s on 16 vCPUs (AMD EPYC).", "r²SCAN single point at the peak, and a trial of moments, in VASP (2 atoms): 940 s on 16 vCPUs (AMD EPYC).", "r²SCAN phonons and stiffness of the unstrained crystal, in VASP (32 atoms): 1,684 s on 32 vCPUs (Intel Xeon).", "r²SCAN phonons and stiffness of the strained crystal, in VASP (32 atoms): 22,749 s on 32 vCPUs (AMD EPYC).", "PBEsol relaxation of the crystal, in VASP (2 atoms): 64 s on 16 vCPUs (AMD EPYC).", "PBEsol relaxations along the path, in VASP (2 atoms): 1,102 s on 16 vCPUs (AMD EPYC).", "RPBE relaxation of the crystal, in VASP (2 atoms): 47 s on 16 vCPUs (AMD EPYC).", "RPBE relaxations along the path, in VASP (2 atoms): 631 s on 16 vCPUs (AMD EPYC)."]}